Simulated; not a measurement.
{"series": "Ordered monolayers: R = octyl; bare Ta(110); 3.72 molecules per nm²", "what_changes": "the head", "about": "These values are gathered from the members' own records, and the series may have further members that aren't given here. A pair of members is compared in the methods that have both. The methods disagree on it if two put it in opposite orders, each by more than any stated margin, and it's otherwise too close to tell if one is within that margin. Signs are counted likewise. A percentage is null where the mean size is within the margin. Agreement between methods doesn't show that they're right.", "quantities": [{"quantity": "the energy of the equation, per molecule, in eV", "methods_and_checks": ["Plane-wave PAW DFT in VASP 6.6.1, at 0 K with no vibrations. rev-vdW-DF2 relaxed the structures, and r²SCAN+rVV10, optB88-vdW and BEEF-vdW are single points on those. These calculations missed our marks against measured monolayers, as their changes of work function are off by 69 to 87%, mostly too negative, and their energies are unchecked. A second, harder search of 55 random layers found a packing over 0.1 eV lower for 3 of them, by up to 0.3 eV (16%). It moved their changes of work function, which depend strongly on the packing, by about 0.14 eV (12%) on average, and by up to 1.6 eV."], "members": [{"member": "R–COOH → RCOO* + ½ H₂", "note": "A carboxylate has bent over, and binds through its carbon too, with two single C–O bonds. Its dipole is unlike the upright form's.", "rev-vdW-DF2": -4.09, "r²SCAN+rVV10": -4.48, "optB88-vdW": -4.36, "BEEF-vdW": -3.44}, {"member": "R–C≡CH → RCC* + ½ H₂", "rev-vdW-DF2": -4.59, "r²SCAN+rVV10": -5.03, "optB88-vdW": -4.67, "BEEF-vdW": -4.09}, {"member": "R–NH₂ → RNH₂*", "rev-vdW-DF2": -1.63, "r²SCAN+rVV10": -1.73, "optB88-vdW": -1.89, "BEEF-vdW": -1.23}, {"member": "R–OH → RO* + ½ H₂", "rev-vdW-DF2": -2.81, "r²SCAN+rVV10": -3.01, "optB88-vdW": -3.09, "BEEF-vdW": -2.41}, {"member": "R–PO(OH)₂ → RPO₃* + H₂", "rev-vdW-DF2": -4.62, "r²SCAN+rVV10": -5.06, "optB88-vdW": -5.0, "BEEF-vdW": -4.13}, {"member": "R–PO(OH)₂ → RPO₃H* + ½ H₂", "rev-vdW-DF2": -3.69, "r²SCAN+rVV10": -3.99, "optB88-vdW": -4.07, "BEEF-vdW": -3.16}, {"member": "R–SH → RS* + ½ H₂", "rev-vdW-DF2": -3.4, "r²SCAN+rVV10": -3.71, "optB88-vdW": -3.55, "BEEF-vdW": -3.02}, {"member": "R–SO₃H → RSO₃* + ½ H₂", "rev-vdW-DF2": -3.1, "r²SCAN+rVV10": -3.36, "optB88-vdW": -3.51, "BEEF-vdW": -2.73}], "agreement": {"margin": 0.1, "all methods": {"on_each_member's_sign": {"agree": 8, "disagree": 0}, "on_each_pair's_order": {"agree": 26, "disagree": 0, "too_close_to_tell": 2}}, "r²SCAN+rVV10 against rev-vdW-DF2": {"on_each_member's_sign": {"agree": 8, "disagree": 0}, "on_each_pair's_order": {"agree": 27, "disagree": 0, "too_close_to_tell": 1}, "mean_difference": -0.305, "mean_absolute_difference_as_percent_of_the_mean_size": 8.7, "mean_absolute_difference_in_changes_between_members_as_percent_of_their_mean_size": 12.0}, "optB88-vdW against rev-vdW-DF2": {"on_each_member's_sign": {"agree": 8, "disagree": 0}, "on_each_pair's_order": {"agree": 26, "disagree": 0, "too_close_to_tell": 2}, "mean_difference": -0.276, "mean_absolute_difference_as_percent_of_the_mean_size": 7.9, "mean_absolute_difference_in_changes_between_members_as_percent_of_their_mean_size": 11.6}, "BEEF-vdW against rev-vdW-DF2": {"on_each_member's_sign": {"agree": 8, "disagree": 0}, "on_each_pair's_order": {"agree": 27, "disagree": 0, "too_close_to_tell": 1}, "mean_difference": 0.465, "mean_absolute_difference_as_percent_of_the_mean_size": 13.3, "mean_absolute_difference_in_changes_between_members_as_percent_of_their_mean_size": 9.4}}}, {"quantity": "the change of work function, in eV", "methods_and_checks": ["Plane-wave PAW DFT in VASP 6.6.1, at 0 K with no vibrations. rev-vdW-DF2 relaxed the structures, and r²SCAN+rVV10, optB88-vdW and BEEF-vdW are single points on those. These calculations missed our marks against measured monolayers, as their changes of work function are off by 69 to 87%, mostly too negative, and their energies are unchecked. A second, harder search of 55 random layers found a packing over 0.1 eV lower for 3 of them, by up to 0.3 eV (16%). It moved their changes of work function, which depend strongly on the packing, by about 0.14 eV (12%) on average, and by up to 1.6 eV."], "members": [{"member": "R–COOH → RCOO* + ½ H₂", "note": "A carboxylate has bent over, and binds through its carbon too, with two single C–O bonds. Its dipole is unlike the upright form's.", "rev-vdW-DF2": -1.32, "r²SCAN+rVV10": -1.49, "optB88-vdW": -1.27, "BEEF-vdW": -1.24}, {"member": "R–C≡CH → RCC* + ½ H₂", "rev-vdW-DF2": -1.01, "r²SCAN+rVV10": -1.14, "optB88-vdW": -0.97, "BEEF-vdW": -0.93}, {"member": "R–NH₂ → RNH₂*", "rev-vdW-DF2": -2.55, "r²SCAN+rVV10": -2.71, "optB88-vdW": -2.56, "BEEF-vdW": -2.54}, {"member": "R–OH → RO* + ½ H₂", "rev-vdW-DF2": -2.03, "r²SCAN+rVV10": -2.19, "optB88-vdW": -2.02, "BEEF-vdW": -1.99}, {"member": "R–PO(OH)₂ → RPO₃* + H₂", "rev-vdW-DF2": -2.69, "r²SCAN+rVV10": -2.9, "optB88-vdW": -2.65, "BEEF-vdW": -2.6}, {"member": "R–PO(OH)₂ → RPO₃H* + ½ H₂", "rev-vdW-DF2": -2.35, "r²SCAN+rVV10": -2.53, "optB88-vdW": -2.33, "BEEF-vdW": -2.3}, {"member": "R–SH → RS* + ½ H₂", "rev-vdW-DF2": -2.13, "r²SCAN+rVV10": -2.28, "optB88-vdW": -2.1, "BEEF-vdW": -2.05}, {"member": "R–SO₃H → RSO₃* + ½ H₂", "rev-vdW-DF2": -2.73, "r²SCAN+rVV10": -2.93, "optB88-vdW": -2.7, "BEEF-vdW": -2.64}], "agreement": {"margin": 0.3, "all methods": {"on_each_member's_sign": {"agree": 8, "disagree": 0}, "on_each_pair's_order": {"agree": 20, "disagree": 0, "too_close_to_tell": 8}}, "r²SCAN+rVV10 against rev-vdW-DF2": {"on_each_member's_sign": {"agree": 8, "disagree": 0}, "on_each_pair's_order": {"agree": 22, "disagree": 0, "too_close_to_tell": 6}, "mean_difference": -0.17, "mean_absolute_difference_as_percent_of_the_mean_size": 8.1, "mean_absolute_difference_in_changes_between_members_as_percent_of_their_mean_size": 4.3}, "optB88-vdW against rev-vdW-DF2": {"on_each_member's_sign": {"agree": 8, "disagree": 0}, "on_each_pair's_order": {"agree": 21, "disagree": 0, "too_close_to_tell": 7}, "mean_difference": 0.0262, "mean_absolute_difference_as_percent_of_the_mean_size": 1.4, "mean_absolute_difference_in_changes_between_members_as_percent_of_their_mean_size": 3.0}, "BEEF-vdW against rev-vdW-DF2": {"on_each_member's_sign": {"agree": 8, "disagree": 0}, "on_each_pair's_order": {"agree": 21, "disagree": 0, "too_close_to_tell": 7}, "mean_difference": 0.065, "mean_absolute_difference_as_percent_of_the_mean_size": 3.1, "mean_absolute_difference_in_changes_between_members_as_percent_of_their_mean_size": 4.4}}}]}